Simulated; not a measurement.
{"property": "nucleation of a metal on a surface: a small cluster", "metal": "Ir", "atoms": 3, "substrate": "4H-SiC(0001), with one H on each top Si atom", "series": ["Ir clusters on 4H-SiC(0001), with one H on each top Si atom, by the number of atoms", "Clusters of 3 atoms on 4H-SiC(0001), with one H on each top Si atom, by the metal", "Clusters of 3 Ir atoms, by the substrate"], "slab": "The slab was cut from the bulk crystal, with 4 bilayers and an H-capped back. The lowest bilayer and its H are held. Its cell has 120 atoms. It ends on a hexagonally stacked bilayer, which is one of this polytype's two sorts of terrace.", "method": "Plane-wave PAW DFT, with a dipole correction, a 2×2 k-mesh and 0.03 eV of Gaussian smearing, from which the energies are extrapolated to none. r²SCAN+rVV10 (cutoff 570 eV) chose the structures. PBEsol (510 eV) and rev-vdW-DF2 (510 eV) relaxed those again wherever they give a value, with no wider search. All are on r²SCAN+rVV10's lattice. In the DFT code each final energy had a search for lower electronic states with collinear spins, which doesn't try every magnetic order. There is no spin–orbit, zero-point or thermal term, and no vibrations were calculated. The free atom is in each method's lowest state, which needn't be the real atom's.", "search": "The learned potentials PET-MAD-S v1.6.0 and PET-OMat-S v1.0.0 (with D3) and a third one relaxed 530 random, grown and altered starts, and any that split or came within 4.3 Å of its periodic image was dropped. r²SCAN+rVV10 at 450 eV on a 1×1 k-mesh shifted off Γ began to relax 9 of their low structures, and went on with 1, of which 1 had the full settings. A potential also chose some of the relaxations' steps, but every structure here ends on DFT's own forces (at most 0.06 eV/Å, or 0.08 in the other relaxed methods).", "definitions": "On the learned potentials most of this metal's clusters break bonds of this surface, so flat and heaped ones aren't compared. The energies are of the lowest structure that was met by relaxing clusters onto the surface, and include any reaction, so the binding against free atoms is only a lower bound. A positive binding is a gain.", "known_errors": "This method missed our own marks against measurements. In r²SCAN+rVV10, dimers' binding on metals had a median error of 47% (0.09 eV; always guessing the measured median gives 34%), too strong in 6 of 14, with the right sign in 10 of 11 changes over 0.1 eV. Lone atoms' binding, nearly all on metals, had a median error of 26% (0.53 eV; always guessing the measured median gives 15%), too strong in 21 of 26, with the right sign in 48 of 62 changes over 0.1 eV. Whether the flat cluster of six is the lower gave the observed wetting in 50 of 59 pairs, and wrongly said 'wets' in 9 and 'does not wet' in 0, while guessing that metals alone are wetted gets 50. No nitride, silica or passivated face was among these. A search of twice the effort from another seed, on 5 random pairs of this sort, ended over 0.1 eV lower for 3 of 10 structures and as much higher for 1 (by at most 0.6 eV, or 4% of that one's binding against free atoms).", "doubts": ["Some of these results are doubtful; see the notes after them."], "energies_eV": {"binding per atom, against lone adatoms": {"r²SCAN+rVV10": 0.83, "PBEsol": 0.75, "rev-vdW-DF2": 0.85}, "energy per atom over the bulk metal": {"r²SCAN+rVV10": 2.0, "PBEsol": 1.71, "rev-vdW-DF2": 1.98}, "binding per atom, against free atoms": {"r²SCAN+rVV10": 5.58, "PBEsol": 6.67, "rev-vdW-DF2": 5.73}}, "agreement_on_the_sign": {"binding per atom, against lone adatoms": "all 3 methods agree"}, "structures_in_r²SCAN+rVV10": {"surface_cell_ang": [[10.65, 0.0], [-5.33, 9.22]], "lowest": {"shape": "planar", "distances_between_neighbours_ang": [2.83, 2.84, 3.07], "each_atom's_nearest_in_the_slab_ang": ["H 1.58, H 1.81, C 2.31, Si 2.32, Si 2.32, Si 2.56", "H 1.58, H 1.65, C 2.30, Si 2.34, Si 2.39, Si 2.42", "H 1.58, H 1.61, C 2.31, Si 2.34, Si 2.34, Si 2.46"], "heights_over_the_clean_slab's_highest_atom_but_H_ang": [1.56, 1.58, 1.58], "slab_bonds_parted": {"H–Si": 5}, "largest_move_of_a_slab_atom_but_H_ang": 0.12, "bader_charge_e": -2.21, "atoms'_Hirshfeld_moments_muB": [0.3, 0.1, 0.1], "moment_of_the_cell_muB": 1.0, "highest_filled_and_lowest_empty_level_on_the_mesh_from_the_vacuum_eV": [-4.89, -4.36], "binding_within_the_cluster_lifted_off_and_frozen_eV": 5.29, "binding_of_that_frozen_cluster_to_the_slab_eV": 11.44, "distance_to_its_periodic_image_ang": 8.1, "atoms_from_its_middle_ang": ["Ir -1.59 -0.03 -0.01", "Ir 0.77 1.55 0.00", "Ir 0.81 -1.52 0.01"], "nearest_slab_atoms_ang": ["H -1.39 -0.04 1.55", "H 0.85 -1.46 1.59", "H 0.78 1.55 1.59", "H 2.14 -2.33 0.46", "H 1.87 2.75 0.31", "H -3.39 -0.02 0.07", "C 0.76 1.51 -2.30", "C 0.75 -1.54 -2.30", "C -1.90 -0.01 -2.31", "Si -1.02 -1.59 -1.63", "Si -1.02 1.55 -1.61", "Si 1.65 3.02 -1.60", "Si 1.63 -3.04 -1.57", "Si 1.67 -0.01 -1.56", "Si -3.61 -0.01 -1.59"]}}, "lone_adatom": {"binding_against_the_free_atom_eV": {"r²SCAN+rVV10": 4.74, "PBEsol": 5.92, "rev-vdW-DF2": 4.88}, "in_r²SCAN+rVV10": {"each_atom's_nearest_in_the_slab_ang": ["H 1.58, H 1.58, H 1.81, C 2.29, Si 2.32, Si 2.32, Si 2.51"], "heights_over_the_clean_slab's_highest_atom_but_H_ang": [1.57], "slab_bonds_parted": {"H–Si": 2}, "largest_move_of_a_slab_atom_but_H_ang": 0.1, "bader_charge_e": -0.72, "atoms'_Hirshfeld_moments_muB": [0.4], "moment_of_the_cell_muB": 1.0, "highest_filled_and_lowest_empty_level_on_the_mesh_from_the_vacuum_eV": [-4.83, -4.0]}}, "free_atom's_unpaired_electrons": {"r²SCAN+rVV10": 3.0, "PBEsol": 3.0, "rev-vdW-DF2": 3.0, "HSE06+D3(BJ)": 3.0}, "bulk_metal_cohesive_energy_eV": {"r²SCAN+rVV10": 7.58, "PBEsol": 8.38, "rev-vdW-DF2": 7.71}, "clean_slab_in_r²SCAN+rVV10": {"band_edges_from_the_vacuum_on_a_3x3_mesh_through_Gamma_eV": [-6.13, -3.29]}, "other_runs": "Those of the lone adatom, the clean slab and the other references are in this pair's record of two atoms, and each smaller cluster's in its own.", "notes_on_the_results": {"doubts": ["On the learned potentials, bonds of the slab parted under 100% of the clusters of four that were let down on it. Such structures are many, so a lower one may well have been missed, for the lone adatom too."]}, "run_times": ["relaxations with a learned potential, and not DFT, 2 runs (123 atoms): 9 to 29 s each on one shared H100.", "search for a cluster's structures on the learned potential PET-MAD-S v1.6.0 (123 atoms): 1,580 s on 8 vCPUs (AMD EPYC).", "search for a cluster's structures on the learned potential PET-OMat-S v1.0.0 (123 atoms): 917 s on 8 vCPUs (AMD EPYC).", "r²SCAN+rVV10 points of a first look at a cluster, in the DFT code, 5 runs (123 atoms): 78 to 139 s each on 8 vCPUs (AMD EPYC, Intel Xeon).", "r²SCAN+rVV10 points of a first look at a cluster (first steps chosen on PET-MAD-S v1.6.0, corrected to them), in the DFT code, 2 runs (123 atoms): 127 to 217 s each on 8 vCPUs (AMD EPYC, Intel Xeon).", "r²SCAN+rVV10 points of a first look at a cluster (first steps chosen on PET-OMat-S v1.0.0, corrected to them), in the DFT code, 2 runs (123 atoms): 109 to 118 s each on 8 vCPUs (AMD EPYC).", "r²SCAN+rVV10 points that relax a cluster (first steps chosen on PET-MAD-S v1.6.0, corrected to them), in the DFT code (123 atoms): 164 s on 8 vCPUs (AMD EPYC).", "r²SCAN+rVV10 points that relax a cluster, with the search for lower states (first steps chosen on PET-MAD-S v1.6.0, corrected to them), in the DFT code (123 atoms): 282 s on 16 vCPUs (AMD EPYC).", "PBEsol points that relax a cluster, with the search for lower states (first steps chosen on PET-MAD-S v1.6.0, corrected to them), in the DFT code (123 atoms): 180 s on 16 vCPUs (AMD EPYC).", "rev-vdW-DF2 points that relax a cluster, with the search for lower states (first steps chosen on PET-MAD-S v1.6.0, corrected to them), in the DFT code (123 atoms): 169 s on 16 vCPUs (AMD EPYC).", "r²SCAN+rVV10 single points of a cluster lifted off its slab, with the search for lower states, in the DFT code (3 atoms): 1,000 s on 8 vCPUs (Intel Xeon)."]}